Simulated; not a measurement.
{"property": "binding of a point defect to a dislocation", "host": "Rh", "host_structure": "fcc", "dislocation": "1/2⟨110⟩ 60° dislocation", "burgers_vector": "1/2⟨110⟩, 2.67 Å long", "line": "⟨110⟩", "glide_plane": "{111}", "defect": "Mg in place of Rh", "series": ["Substitutes for Rh, and its vacancy, at the 1/2⟨110⟩ 60° dislocation in Rh, by defect", "Mg in place of Rh at the dislocations of Rh, by dislocation", "Substitutional Mg at the 1/2⟨110⟩ 60° dislocation in fcc elements, by host"], "definition": "The defect's energy in the perfect crystal less that at its best place found at the core, each over the same cell without it, so that a positive value means attraction. The defect is defined by the atoms added and removed, and may take any shape.", "cell": "A periodic cell of 630 atoms, 8.0 Å long along the line, has two straight dislocations of opposite sign. Each lies 24 Å from the nearest other, and the cell was strained to cancel its mean normal stresses across the line, which leaves shear stresses of up to 1.8 GPa. Like dislocations repeat every 41 Å on a glide plane, which makes a split or spread core narrower than a lone one. One dislocation takes the defect.", "method": "Plane-wave PAW DFT in our DFT code, at 0 K, with no vibrations or spin–orbit coupling. Every run has a cutoff of 330 eV (the middle of its fade, and below the program's default for many elements), with our DFT code's larger frozen core for Rh, and Gaussian smearing of 0.25 eV. PBEsol relaxed the structures, at its own lattice. The values in r²SCAN and RPBE are single points on those, scaled to each one's own volume. Each supercell's energy follows our DFT code's search for lower electronic states, magnetic ones included. The reference is a perfect supercell of 243 atoms with the same length along the line. Forces are under 0.02 eV/Å, with the atoms over 11 Å across the line from the defect held, on a 1×1×2 k-mesh that is shifted by a quarter step. Half-shifted meshes of 2×3×8 and 3×3×8 in the two cells, run from the same moments with no new search, change PBEsol's binding by +0.01 eV, which is added to each method's value. They also decide between places within 0.08 eV.", "search": "At the core the learned potential PET-MAD made 42 relaxations, from unlike sites and from random leaps. DFT relaxed 5 structures: the lowest of those and some sites picked for their strain or bonding. The perfect crystal was searched likewise, with 1 in DFT.", "known_errors": "This kind of calculation narrowly missed its check against measurements. r²SCAN gave 9 of 13 bindings within a factor of 1.5 (median error 18%), while H in Al, N in Fe, O in Ta and Ag in Al were 36 to 70% too weak. Differences between like cases had 13 of 16 signs right, but a median error of 53%, where 50% was allowed. That covers only the hosts Al, Fe, Ni, Cu, Ag, Ta and W. In a test with embedded-atom potentials, this cell bound a vacancy 15% more strongly in Al and 26% more strongly in Cu than a cell over twice as wide. In 5 DFT repeats, a line at least half as long again changed the binding by 0.015 eV (3%) on average. In 11 random cases, a search twice as wide and from another seed changed none by over 0.03 eV (3%). On nine bindings in Al, Cu, Mo and W, eight of them in smaller cells, r²SCAN in VASP differed by 0.012 eV (2%) on average, and by at most 0.035 eV (9%). On 27 in Al, Nb and Ta it differed by 0.029 eV (4%) on average, and most for Fe, whose moments differed too: by 0.12 eV (14%) in Ta, and by 0.23 eV in Nb, where our DFT code found no binding. In 58 tests of r²SCAN, PBEsol and RPBE on small cells, these settings gave forces within 0.5% of those at 600 eV with the default cores.", "binding_energy_eV": {"PBEsol": 0.52, "r²SCAN": 0.48, "RPBE": 0.46}, "agreement": "All find attraction. They span 0.06 eV, or 12% of their mean size.", "by_place": {"about": "PBEsol's binding at each unlike place that it relaxed, on the relaxations' mesh, plus the finer meshes' change of the best place's binding. So the other rows can be 0.1 eV off.", "columns": ["x from the core's middle (Å)", "y", "the clean site's volume (% over the crystal's)", "nearest atoms", "binding (eV)"], "rows": [[-2.7, 1.3, 7.3, "13 Rh at 2.61–3.20 Å", 0.52], [4.7, 1.4, 5.1, "12 Rh at 2.61–3.01 Å", 0.42], [6.0, -0.8, -0.8, "11 Rh at 2.53–2.74 Å", 0.14], [3.1, -11.9, -0.2, "12 Rh at 2.68–2.71 Å", 0.02, "between the dislocations"], [-4.4, -3.1, -3.2, "12 Rh at 2.60–2.75 Å", -0.01]]}, "structures_in_PBEsol": {"about": "Of the main states. Atoms are given in Å from the guest, with z along the line, and at the core y normal to {111}. The crystal's nearest neighbours are 2.67 Å apart. A Löwdin charge depends on its basis, and suits only a comparison of the two places.", "clean_core": {"atoms_unlike_the_crystal's_by_common_neighbour_analysis_in_2.67_ang_of_line": {"hcp": 7, "other": 3}}, "at_the_core": {"ang_from_the_core's_middle": 3.0, "side": "away from the extra half-plane (stretched)", "clean_site's_Voronoi_volume_percent_over_the_crystal's": 7.3, "nearest_atoms": "13 Rh at 2.61–3.20 Å", "ang_off_its_site": 0.04, "host_atoms_that_moved_over_0.3_bonds": 0, "Lowdin_charge_e": 1.15, "moment_added_to_the_cell_muB": 0.0, "atoms": ["Mg 0.00 0.00 0.00", "Rh -0.18 -2.28 1.26", "Rh -0.87 2.18 -1.23", "Rh 0.05 -0.01 -2.67", "Rh 0.04 0.00 2.68", "Rh -0.18 -2.29 -1.44", "Rh 1.63 2.17 0.15", "Rh -0.88 2.17 1.46", "Rh 2.56 0.02 -1.32", "Rh 2.56 0.02 1.38", "Rh -2.59 0.07 1.36", "Rh -2.61 0.07 -1.34", "Rh 2.01 -2.19 -0.11", "Rh -2.35 -2.17 -0.06", "Rh 1.58 2.13 -2.52", "Rh 1.59 2.14 2.80", "Rh 2.01 -2.20 2.57", "Rh -3.26 2.26 0.08"]}, "in_the_perfect_crystal": {"nearest_atoms": "12 Rh at 2.68–2.70 Å", "ang_off_its_site": 0.0, "host_atoms_that_moved_over_0.3_bonds": 0, "Lowdin_charge_e": 1.16, "moment_added_to_the_cell_muB": 0.0, "atoms": ["Mg 0.00 0.00 0.00", "Rh 0.00 0.00 -2.68", "Rh 0.00 0.00 2.68", "Rh 0.78 -2.20 -1.34", "Rh -0.78 2.20 1.34", "Rh -0.78 2.20 -1.34", "Rh 0.78 -2.20 1.34", "Rh -2.34 0.00 1.34", "Rh 2.34 0.00 -1.34", "Rh -2.34 0.00 -1.34", "Rh 2.34 0.00 1.34", "Rh -1.56 -2.20 0.00", "Rh 1.56 2.20 0.00", "Rh 1.54 2.17 2.66", "Rh -1.54 -2.17 -2.66", "Rh -1.54 -2.17 2.67", "Rh 1.54 2.17 -2.67", "Rh -3.08 2.18 0.00", "Rh 3.08 -2.18 0.00"]}}, "run_times": ["PBEsol relaxation of the host alone in the dipole's cell, with a search for lower electronic states, in our DFT code (630 atoms): 153 s on one H200.", "a search of a defect's sites and shapes, with the learned potential PET-MAD, 2 runs (243 to 630 atoms): 176 to 276 s each on 16 vCPUs (AMD EPYC).", "PBEsol relaxation of the defect in the dipole's cell, with a search for lower electronic states, in our DFT code, 4 runs (630 atoms): 144 to 156 s each on one H200.", "PBEsol relaxation of the defect in the dipole's cell, with a search for lower electronic states, in our DFT code (630 atoms): 157 s on one H100.", "PBEsol single point of the host alone in the dipole's cell, on a finer mesh, in our DFT code (630 atoms): 138 s on one H200.", "PBEsol single point of the defect in the dipole's cell, on a finer mesh, in our DFT code (630 atoms): 136 s on one H200.", "r²SCAN single point of the defect in the dipole's cell, with a search for lower electronic states, in our DFT code (630 atoms): 241 s on one H200.", "r²SCAN single point of the host alone in the dipole's cell, with a search for lower electronic states, in our DFT code (630 atoms): 235 s on one H200.", "RPBE single point of the defect in the dipole's cell, with a search for lower electronic states, in our DFT code (630 atoms): 154 s on one H200.", "RPBE single point of the host alone in the dipole's cell, with a search for lower electronic states, in our DFT code (630 atoms): 135 s on one H200.", "PBEsol relaxation of the host alone in the perfect supercell, with a search for lower electronic states, in our DFT code (243 atoms): 627 s on 16 vCPUs (AMD EPYC).", "PBEsol relaxation of the defect in the perfect supercell, with a search for lower electronic states, in our DFT code (243 atoms): 922 s on 16 vCPUs (AMD EPYC).", "PBEsol single point of the host alone in the perfect supercell, on a finer mesh, in our DFT code (243 atoms): 26 s on one H100.", "PBEsol single point of the defect in the perfect supercell, on a finer mesh, in our DFT code (243 atoms): 28 s on one H200.", "r²SCAN single point of the defect in the perfect supercell, with a search for lower electronic states, in our DFT code (243 atoms): 911 s on 16 vCPUs (AMD EPYC).", "r²SCAN single point of the host alone in the perfect supercell, with a search for lower electronic states, in our DFT code (243 atoms): 1,103 s on 16 vCPUs (AMD EPYC).", "RPBE single point of the defect in the perfect supercell, with a search for lower electronic states, in our DFT code (243 atoms): 528 s on 16 vCPUs (AMD EPYC).", "RPBE single point of the host alone in the perfect supercell, with a search for lower electronic states, in our DFT code (243 atoms): 514 s on 16 vCPUs (AMD EPYC)."]}